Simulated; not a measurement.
{"subject": "The ideal tensile strength of the Σ5 (310)[001] symmetric tilt boundary of Mo (bcc), with Si in place of Mo", "series": ["Tensile strength of the Σ5 (310)[001] symmetric tilt boundary of Mo (bcc) with guests, at 3.2 atoms per nm²", "Tensile strength of grain boundaries of Mo (bcc) with Si"], "method": "Plane-wave PAW DFT in VASP 6.6.1 (our patched build, which its runs name), at 0 K, without vibrations or spin–orbit coupling. A periodic bicrystal is stretched along its boundaries' normal, with its width held at the bulk's and no shear strain, and its atoms are relaxed at each step. The strength is the highest normal stress on that path. r²SCAN, PBEsol and RPBE each have a path of their own, on their own lattice and with their own random shaking. The cell is too small for a crack or a dislocation to start locally, so this is an ideal strength, far above a real one. The cell has 52 sites, is 5.2 Å across at its narrowest, and has two equivalent boundaries about 13 Å apart. Their starting form was proposed by a search on potentials, relaxed by DFT in our DFT code, and scaled to VASP's lattice. Strains count from that clean cell's height. Each boundary has one Si atom for every 0.31 nm², started at the site that was lowest for it in a wider cell, though another may be lower at this coverage. Whether so much would gather there isn't tested. A large guest's path starts compressed, and that of a small one on a site may start stretched. The clean boundary is pulled in the same cell, which may be wider than its smallest repeat, and so weaker. The steps are of 3% strain, until the stress has fallen by a fifth, or for three steps after its highest. A bicrystal goes on past such a fall while it has slid more than it has opened, and for up to six steps after its highest while its stress is rising again. Two more, of 1.5% and 0.75%, then start from the highest point so far, and from any earlier peak that it fell a fifth from. Each step's start is shaken by 0.02 Å, and relaxed without symmetry, by an optimiser of ours, to 0.008 eV/Å, or until its stress is 30% under the highest. So a stress that is marked as not fully relaxed shows only where we stopped, and might have fallen to nothing. No test for saddles follows, and the highest point usually lies slightly past an instability. The datasets are Mo_sv and Si, the cutoff is 450 eV, and the Gaussian smearing is 0.15 eV. The bicrystal's mesh is 5×6×1. Stresses are corrected for the basis's own (Pulay) stress, which was found from the bulk's energies, and is +0.2 GPa in r²SCAN. The k-points that are listed for the lattice's runs are counted before the crystal's symmetry reduced them. The paths have no spin. r²SCAN's highest point is also solved from a start with parallel moments on its transition metals, though a rough first run in PBEsol can remove weak ones.", "known_errors": "In our tests, other shaking and a finer k-mesh changed 15 strengths of six boundaries by a median 2%, but one by over 10% (Cu with Bi), and moved Cu's stresses before the peak by up to 9% of its strength, and Al's by about 5%. Merely rerunning an Ir boundary that rearranges changed its strength by up to 12%. Doubling the cell's narrow side lowered the strength of Mo's Σ5 (310) by 11%, and made the Σ3 (111) of Mo and W give way sooner too, but didn't change that of NiAl's Σ5 (310). A second code, our DFT code, with the unstretched cell's height and shear relaxed, gave seven r²SCAN strengths from 5% lower to 0.5% higher. ", "lab_check": "This sort passed its lab check, of the sign of a guest's effect in metals, but with no margin. By the median of two or three boundaries, r²SCAN had the right sign for 36 of 37 pairs of guest and metal that mechanical tests find embrittled, and for 4 of 6 that they find strengthened. Three of those six changes are within 2% of zero, and it wrongly has Th weaken Ir by about 30%. Two more pairs had too few values. Most of the measurements are loose, and the strengths' sizes are unchecked.", "the_clean_boundary": {"strain_percent_and_stress_GPa": {"r²SCAN": [[0.0, -0.1], [3.0, 11.1], [6.0, 20.1], [9.0, 26.9], [10.5, 29.7], [11.25, 30.9], [12.0, 17.0, "not fully relaxed"]], "PBEsol": [[0.0, -0.3], [3.0, 11.1], [6.0, 20.3], [9.0, 27.3], [10.5, 30.1], [11.25, 31.3], [12.0, 16.4, "not fully relaxed"]], "RPBE": [[0.0, -0.6], [3.0, 9.7], [6.0, 17.8], [9.0, 24.0], [10.5, 26.5], [11.25, 18.4, "not fully relaxed"], [12.0, 16.3, "not fully relaxed"]]}, "strength_GPa": {"r²SCAN": 30.9, "PBEsol": 31.3, "RPBE": 26.5}, "r²SCAN_at_the_highest_stress": {"mean_sideways_stress_GPa": 16.6, "shear_stress_on_the_plane_GPa": 0.0}, "r²SCAN_structures": {"most_stretched_bond": {"atoms": "Mo–Mo", "length_A": {"at_0_percent": 2.53, "at_the_highest_stress": 2.85}, "its_nearer_atom_from_a_boundary_A": 1.2}, "roomiest_hole": {"at_0_percent": {"radius_to_the_nearest_nucleus_A": 2.2, "that_atom's_first_distance_from_a_boundary_A": 1}, "at_the_highest_stress": {"radius_to_the_nearest_nucleus_A": 2.2, "that_atom's_first_distance_from_a_boundary_A": 1}, "at_12_percent_not_fully_relaxed": {"radius_to_the_nearest_nucleus_A": 2.9, "that_atom's_first_distance_from_a_boundary_A": 1}}, "largest_sideways_slip_between_neighbours_A": {"at_the_highest_stress": 0.1, "at_12_percent_not_fully_relaxed": 0.8}}}, "the_boundary_with_Si": {"strain_percent_and_stress_GPa": {"r²SCAN": [[0.0, 3.7], [3.0, 13.6], [6.0, 21.6], [9.0, 27.7], [10.5, 29.5], [11.25, 29.6], [12.0, 18.0, "not fully relaxed"]], "PBEsol": [[0.0, 3.4], [3.0, 13.4], [6.0, 21.6], [9.0, 27.8], [12.0, 30.0], [12.75, 20.1, "not fully relaxed"], [13.5, 20.4, "not fully relaxed"], [15.0, 20.2, "not fully relaxed"]], "RPBE": [[0.0, 3.0], [3.0, 11.9], [6.0, 19.2], [9.0, 24.6], [10.5, 25.5], [11.25, 17.6, "not fully relaxed"], [12.0, 16.6, "not fully relaxed"], [15.0, 16.3, "not fully relaxed"], [18.0, 12.8, "not fully relaxed"]]}, "strength_GPa": {"r²SCAN": 29.6, "PBEsol": 30.0, "RPBE": 25.5}, "r²SCAN_at_the_highest_stress": {"mean_sideways_stress_GPa": 16.5, "shear_stress_on_the_plane_GPa": 0.0}, "r²SCAN_structures": {"most_stretched_bond": {"atoms": "Mo–Mo", "length_A": {"at_0_percent": 2.8, "at_the_highest_stress": 3.41}, "its_nearer_atom_from_a_boundary_A": 0.0}, "roomiest_hole": {"at_0_percent": {"radius_to_the_nearest_nucleus_A": 2.1, "that_atom's_first_distance_from_a_boundary_A": 1}, "at_the_highest_stress": {"radius_to_the_nearest_nucleus_A": 2.4, "that_atom's_first_distance_from_a_boundary_A": 0}, "at_12_percent_not_fully_relaxed": {"radius_to_the_nearest_nucleus_A": 2.9, "that_atom's_first_distance_from_a_boundary_A": 0}}, "largest_sideways_slip_between_neighbours_A": {"at_the_highest_stress": 0.3, "at_12_percent_not_fully_relaxed": 1.2}}}, "result": {"strength_GPa": {"r²SCAN": 29.6, "PBEsol": 30.0, "RPBE": 25.5}, "change_from_the_clean_boundary_percent": {"r²SCAN": -4.4, "PBEsol": -4.3, "RPBE": -3.5}, "agreement": "The methods span 15% of the highest strength. In r²SCAN, PBEsol and RPBE it's within 10% of the clean boundary, which is too close to tell."}, "structure": {"about": "The bicrystal at its highest stress, relaxed in r²SCAN, in Cartesian Å. Its boundaries began near 0.5 and 0.0 of its height.", "cell": [[6.31, 0.0, 0.0], [-1.578, 4.989, 0.0], [0.0, 0.0, 29.402]], "atoms": ["Mo 1.59 4.51 29.53", "Mo 1.40 1.67 1.44", "Mo 3.02 3.65 2.49", "Mo 3.03 0.61 3.52", "Mo 1.44 2.61 4.65", "Mo 3.01 4.58 5.74", "Mo 3.02 1.56 6.78", "Mo 1.44 3.55 7.89", "Mo 1.44 0.52 8.94", "Mo 3.02 2.50 10.03", "Mo 4.59 4.47 11.12", "Mo 1.42 1.44 12.20", "Mo 2.89 3.39 13.25", "Mo 3.15 0.49 14.81", "Mo 3.33 3.34 16.13", "Mo 1.71 1.35 17.18", "Mo 1.70 4.39 18.21", "Mo 3.29 2.39 19.34", "Mo 1.72 0.42 20.43", "Mo 1.71 3.44 21.47", "Mo 3.29 1.45 22.58", "Mo 3.29 4.48 23.63", "Mo 1.71 2.50 24.72", "Mo 0.14 0.53 25.81", "Mo 3.31 3.56 26.89", "Mo 1.83 1.62 27.94", "Mo 4.75 4.86 0.29", "Mo 4.58 1.60 1.33", "Mo -0.14 3.64 2.46", "Mo 6.17 0.63 3.55", "Mo 4.59 2.60 4.63", "Mo -0.14 4.57 5.71", "Mo -0.14 1.57 6.81", "Mo 4.59 3.54 7.86", "Mo 4.59 0.53 8.96", "Mo -0.15 2.50 10.04", "Mo 1.45 4.50 11.11", "Mo 4.60 1.50 12.18", "Mo -0.02 0.15 14.97", "Mo 0.15 3.40 16.03", "Mo 4.88 1.36 17.15", "Mo -1.43 4.37 18.24", "Mo 0.14 2.40 19.32", "Mo 4.88 0.43 20.40", "Mo 4.87 3.43 21.50", "Mo 0.14 1.46 22.56", "Mo 0.14 4.47 23.65", "Mo 4.88 2.50 24.73", "Mo 3.28 0.50 25.80", "Mo 0.13 3.50 26.87", "Si -0.07 3.61 13.18", "Si 4.80 1.39 27.88"]}, "run_times": ["r²SCAN stresses of the perfect crystal, for its lattice, in VASP (1 atoms): 109 s on 16 vCPUs (AMD EPYC).", "PBEsol stresses of the perfect crystal, for its lattice, in VASP (1 atoms): 48 s on 16 vCPUs (AMD EPYC).", "RPBE stresses of the perfect crystal, for its lattice, in VASP (1 atoms): 51 s on 16 vCPUs (AMD EPYC).", "r²SCAN relaxation in VASP, 14 runs (52 atoms): 1,549 to 7,998 s each on 32 vCPUs (AMD EPYC, Intel Xeon).", "r²SCAN single point from other starting moments in VASP, 2 runs (52 atoms): 1,972 to 2,316 s each on 32 vCPUs (AMD EPYC, Intel Xeon).", "PBEsol relaxation in VASP, 15 runs (52 atoms): 791 to 9,111 s each on 32 vCPUs (AMD EPYC, Intel Xeon).", "RPBE relaxation in VASP, 16 runs (52 atoms): 972 to 5,220 s each on 32 vCPUs (AMD EPYC, Intel Xeon)."]}